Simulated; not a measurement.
{"series": "The 180° wall on (10-10), the zigzag inversion boundary IDB*, in AlN with about 8% of its Al replaced, in arrangement 2", "what_changes": "the guests", "about": "These values are gathered from the members' own records, and the series may have further members that aren't given here. A pair of members is compared in the methods that have both. The methods disagree on it if two put it in opposite orders, each by more than any stated margin, and it's otherwise too close to tell if one is within that margin. Signs are counted likewise. A percentage is null where the mean size is within the margin. Agreement between methods doesn't show that they're right.", "quantities": [{"quantity": "the wall's energy, in mJ/m²", "methods_and_checks": ["Plane-wave PAW DFT at 0 K in the DFT code. The structures are r²SCAN+rVV10's, and the other methods are single points on those, scaled to their own lattices. No directly measured wall energy was found to check these against."], "members": [{"member": "B", "r²SCAN+rVV10": 243.0, "r²SCAN": 230.0, "PBEsol": 240.0, "LDA": 254.0, "HSE06": 233.0}, {"member": "Ga", "r²SCAN+rVV10": 264.0, "r²SCAN": 251.0, "PBEsol": 258.0, "LDA": 273.0, "HSE06": 254.0}, {"member": "Sc", "r²SCAN+rVV10": 207.0, "r²SCAN": 196.0, "PBEsol": 203.0, "LDA": 213.0, "HSE06": 198.0}, {"member": "Y", "r²SCAN+rVV10": 170.0, "r²SCAN": 160.0, "PBEsol": 168.0, "LDA": 177.0, "HSE06": 160.0}], "agreement": {"margin": 10.0, "all methods": {"on_each_member's_sign": {"agree": 4, "disagree": 0}, "on_each_pair's_order": {"agree": 6, "disagree": 0}}, "r²SCAN against r²SCAN+rVV10": {"on_each_member's_sign": {"agree": 4, "disagree": 0}, "on_each_pair's_order": {"agree": 6, "disagree": 0}, "mean_difference": -11.8, "mean_absolute_difference_as_percent_of_the_mean_size": 5.3, "mean_absolute_difference_in_changes_between_members_as_percent_of_their_mean_size": 3.5}, "PBEsol against r²SCAN+rVV10": {"on_each_member's_sign": {"agree": 4, "disagree": 0}, "on_each_pair's_order": {"agree": 6, "disagree": 0}, "mean_difference": -3.75, "mean_absolute_difference_as_percent_of_the_mean_size": 1.7, "mean_absolute_difference_in_changes_between_members_as_percent_of_their_mean_size": 4.1}, "LDA against r²SCAN+rVV10": {"on_each_member's_sign": {"agree": 4, "disagree": 0}, "on_each_pair's_order": {"agree": 6, "disagree": 0}, "mean_difference": 8.25, "mean_absolute_difference_as_percent_of_the_mean_size": 3.7, "mean_absolute_difference_in_changes_between_members_as_percent_of_their_mean_size": 5.3}, "HSE06 against r²SCAN+rVV10": {"on_each_member's_sign": {"agree": 4, "disagree": 0}, "on_each_pair's_order": {"agree": 6, "disagree": 0}, "mean_difference": -9.75, "mean_absolute_difference_as_percent_of_the_mean_size": 4.4, "mean_absolute_difference_in_changes_between_members_as_percent_of_their_mean_size": 0.9}}}, {"quantity": "the mean barrier to one step of the wall, in mJ/m²", "methods_and_checks": ["Plane-wave PAW DFT at 0 K in the DFT code. The structures are r²SCAN+rVV10's, and the other methods are single points on those, scaled to their own lattices. These barriers are for a periodic cell, and none has been checked against a measurement. In AlN eight defects' effects on one changed by 100% of their mean size, on average, in a cell of twice the area. The wall was held flat, so that all the rows of atoms in one plane reverse together. A wall that moves row by row meets lower barriers."], "members": [{"member": "B", "r²SCAN+rVV10": 484.0, "r²SCAN": 480.0, "PBEsol": 448.0, "LDA": 473.0, "HSE06": 477.0}, {"member": "Ga", "r²SCAN+rVV10": 563.0, "r²SCAN": 562.0, "PBEsol": 516.0, "LDA": 544.0, "HSE06": 557.0}, {"member": "Sc", "r²SCAN+rVV10": 526.0, "r²SCAN": 525.0, "PBEsol": 477.0, "LDA": 504.0, "HSE06": 518.0}, {"member": "Y", "r²SCAN+rVV10": 526.0, "r²SCAN": 524.0, "PBEsol": 479.0, "LDA": 505.0, "HSE06": 518.0}], "agreement": {"margin": 10.0, "all methods": {"on_each_member's_sign": {"agree": 4, "disagree": 0}, "on_each_pair's_order": {"agree": 5, "disagree": 0, "too_close_to_tell": 1}}, "r²SCAN against r²SCAN+rVV10": {"on_each_member's_sign": {"agree": 4, "disagree": 0}, "on_each_pair's_order": {"agree": 5, "disagree": 0, "too_close_to_tell": 1}, "mean_difference": -2.0, "mean_absolute_difference_as_percent_of_the_mean_size": 0.4, "mean_absolute_difference_in_changes_between_members_as_percent_of_their_mean_size": 4.2}, "PBEsol against r²SCAN+rVV10": {"on_each_member's_sign": {"agree": 4, "disagree": 0}, "on_each_pair's_order": {"agree": 5, "disagree": 0, "too_close_to_tell": 1}, "mean_difference": -44.8, "mean_absolute_difference_as_percent_of_the_mean_size": 8.5, "mean_absolute_difference_in_changes_between_members_as_percent_of_their_mean_size": 16.5}, "LDA against r²SCAN+rVV10": {"on_each_member's_sign": {"agree": 4, "disagree": 0}, "on_each_pair's_order": {"agree": 5, "disagree": 0, "too_close_to_tell": 1}, "mean_difference": -18.2, "mean_absolute_difference_as_percent_of_the_mean_size": 3.5, "mean_absolute_difference_in_changes_between_members_as_percent_of_their_mean_size": 14.8}, "HSE06 against r²SCAN+rVV10": {"on_each_member's_sign": {"agree": 4, "disagree": 0}, "on_each_pair's_order": {"agree": 5, "disagree": 0, "too_close_to_tell": 1}, "mean_difference": -7.25, "mean_absolute_difference_as_percent_of_the_mean_size": 1.4, "mean_absolute_difference_in_changes_between_members_as_percent_of_their_mean_size": 3.0}}}]}